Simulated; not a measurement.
{"reaction": "GeCl4 + Ga(CH3)3 → GeCl3CH3 + Ga(CH3)2Cl", "what": "Exchange of ligands in the gas: Cl on Ge changes places with CH3 on the Ga of Ga(CH3)3.", "about": "One reaction of two uncharged molecules in the gas. The first is a precursor for atomic layer or chemical vapour deposition, a fragment of one or the product of its earlier exchanges, and the other a co-reactant, etchant, by-product or radical that it may meet. Such reactions run where doses overlap, and are only analogues of those on a surface. The reaction was listed by rule, so the same pair may react faster in another way, and its molecules may never have been made. Each is taken as a monomer, though some, such as BH3 and many of Al's, dimerise. Formulas show which atoms are joined, and no multiple bonds.", "method": {"program": "PySCF 2.15.1, in Gaussian basis sets with density fitting. Elements beyond Kr have scalar-relativistic core potentials, and lighter ones no relativity.", "search": "The learned potential OrbMol-v2 searched each molecule's shapes, conformers and spins. It sought the path from random guesses with the bonds half made, and by drawing the free molecules together, and followed each saddle down on both sides. Isomers of one complex are taken to interconvert freely.", "structures": "The lowest few forms of each molecule and the lowest path's saddles were relaxed in ωB97X-D3(BJ), in def2-TZVP with def2-SVP on C and H. So were that path's intermediates, and the reactants' complex and the deepest one where the potential binds them by over 34 kJ/mol, in one whole spin. That functional also gave the harmonic vibrations (by finite differences), the dipoles, the Mayer bond orders and the Hirshfeld charges, whose free atoms are spherical, spin-restricted Hartree–Fock ones.", "energies": "Single points on those structures in def2-TZVPD, with no counterpoise correction. ωB97M-V is the main method, and each molecule has the spin that is lowest in it. Open shells are unrestricted, and so is a singlet saddle, pair's complex or molecule with a partly filled d shell, where ωB97X-D3(BJ) finds that lower. Those states were tested for stability only in that functional, from which the others start. The d⁰ molecules of Cr, Ru and Os were tested too, unless a doubt says otherwise, but are taken as open shells only where all four functionals prefer that by 8 kJ/mol or more, since exact exchange favours it. Other singlet molecules are restricted and untested. r²SCAN has no exact exchange, and usually puts barriers too low. Spin–orbit coupling is left out, but for the levels of free O, OH and halogen atoms, which are from separate first-order PBE0 runs in our DFT code.", "CCSD(T)": "On restricted Hartree–Fock orbitals with a frozen core, in def2-TZVPP, plus MP2's change on going to def2-QZVPP. It isn't extrapolated to a complete basis. Transition metals' outer s and p shells, and the d shells of Ga to Br and In to I, are correlated in these valence bases with no counterpoise correction, which overbinds their saddles and complexes (by up to 26 kJ/mol, or 39%, in a few tests in MP2).", "thermal_terms": "Ideal gases at 1 bar, of rigid rotors with unscaled harmonic vibrations, each in one conformer. The entropy of modes under about 100 cm⁻¹ is damped by Grimme's formula. All the methods share these terms.", "rates": "Transition-state theory from the free reactants over each saddle, with Eckart's tunnelling. That is in series with their meeting, as hard spheres 5 Å across, and with the products' parting, by detailed balance with such a meeting (or for a single product, with its falling apart at kT/h). They're forward rates, in the limit of high pressure, with any complex in a steady state. An error of 10 kJ/mol changes one eightfold at 300 °C. The shared entropies' error can be tenfold too, and isn't in the spread."}, "known_errors": ["Against measurements on small molecules, ωB97M-V missed three of our five marks. Its reaction enthalpies are off by 7 kJ/mol on average (8%) in 27 cases with no transition metal, which passed, and by 20 (24%) in 14 with one, which missed. Its 16 rates of abstraction are off threefold on average, which passed. Its 12 other rates are off twentyfold, and their changes between like cases by 106%, which missed. The worst are its only two of transition metals: Ti(NMe2)4 with NH3 is ten million times too slow, for no known reason, and Fe(CO)4 with H2, which changes spin, 20,000 times too fast. Its 20 activation energies are off by 7 kJ/mol (42%), which missed. In that order CCSD(T), which lacks that Ti case, is off by 6%, 16%, elevenfold, eightfold and 21%. Four more cases have no calculated rate. Nearly all the rates are of silanes and germanes, and none is of Mo, W, Ru, Rh or Ir, nor of an exchange between centres, a silylation, an addition to an oxo or a transfer of O.", "In 47 random cases with a rate, most of them small, a separate search from other random starts gave one over ten times higher in 1 (2%), by 300,000 times, and over ten times lower in 2.", "DFT refines only the potential's lowest saddle for a stage, unless that fails. "], "molecules": {"GeCl4": {"spin": "singlet", "reacting_bonds": ["Ge–Cl 2.11 Å, order 1.12"], "charges_e": ["Ge +0.42"], "dipole_D": 0.0, "symmetry_number": 12}, "Ga(CH3)3": {"spin": "singlet", "reacting_bonds": ["Ga–C 1.97 Å, order 1.03"], "charges_e": ["Ga +0.52"], "dipole_D": 0.0, "symmetry_number": 6}, "GeCl3CH3": {"spin": "singlet", "reacting_bonds": ["Ge–C 1.92 Å, order 1.09"], "charges_e": ["Ge +0.43"], "dipole_D": 2.72, "symmetry_number": 3}, "Ga(CH3)2Cl": {"spin": "singlet", "reacting_bonds": ["Ga–Cl 2.17 Å, order 1.04"], "charges_e": ["Ga +0.53"], "dipole_D": 2.94, "symmetry_number": 2}}, "reaction_enthalpy_at_298_K_kJ_mol": {"ωB97M-V": -100.7, "PW6B95-D3(BJ)": -101.8, "PBE0-D3(BJ)": -102.0, "r²SCAN-D4": -102.5, "CCSD(T)": -100.6, "range": "1.9 kJ/mol, 2% of their mean size", "signs": "agree"}, "of_which_zero_point_kJ_mol": 4.8, "reaction_entropy_at_298_K_J_mol_K": 13.2, "ωB97M-V_reaction_free_energy_at_1_bar_kJ_mol": {"100 °C": -105.9, "200 °C": -107.6, "300 °C": -109.3, "400 °C": -111.0}, "paths": [{"whole_spin": "singlet", "tries": 128, "path": "The lowest found. A lower one may exist.", "stages": [{"saddle_between": "the reactants' complex and the products' complex, by descents on the potential, whose saddle is like this one", "imaginary_mode_cm-1": "164i", "enthalpy_over_the_free_reactants_at_298_K_kJ_mol": {"ωB97M-V": 73.8, "PW6B95-D3(BJ)": 69.6, "PBE0-D3(BJ)": 67.7, "r²SCAN-D4": 65.5, "range": "8.3 kJ/mol, 12% of their mean size", "signs": "agree"}, "of_which_zero_point_kJ_mol": 8.1, "entropy_at_298_K_J_mol_K": -181.5, "parting": ["Ge–Cl 2.23 Å, order 0.78", "Ga–C 2.11 Å, order 0.60"], "forming": ["Ge–C 2.41 Å, order 0.51", "Ga–Cl 2.45 Å, order 0.38"], "charge_on_the_first_reactants_atoms_e": -0.04, "structure_Å": "Cl 0.00 0.00 0.00; Ge 1.45 1.50 -0.65; Cl 3.16 0.24 -0.33; Cl 0.79 3.04 0.68; Cl 0.50 1.62 -2.66; Ga 2.73 2.47 -3.21; C 3.71 0.85 -3.72; H 4.74 0.88 -3.32; H 3.77 0.77 -4.82; H 3.23 -0.05 -3.33; C 2.33 4.08 -4.24; H 3.24 4.69 -4.37; H 1.94 3.83 -5.23; H 1.58 4.70 -3.72; C 3.06 3.18 -1.25; H 4.08 3.28 -1.70; H 2.59 4.17 -1.23; H 3.34 2.91 -0.23"}], "lowest_complexes_found": [{"what": "the products' complex", "enthalpy_over_the_free_reactants_at_298_K_kJ_mol": {"ωB97M-V": -132.4, "PW6B95-D3(BJ)": -131.6, "PBE0-D3(BJ)": -132.5, "r²SCAN-D4": -132.3, "range": "0.9 kJ/mol, 1% of their mean size", "signs": "agree"}, "entropy_at_298_K_J_mol_K": -144.1, "parting": ["Ge–Cl 3.69 Å, order 0.04", "Ga–C 4.64 Å, order 0.00"], "forming": ["Ge–C 1.91 Å, order 1.12", "Ga–Cl 2.20 Å, order 0.92"], "other_bonds_between_the_two": ["Cl–Ga 2.72 Å, order 0.19"], "charge_on_the_first_reactants_atoms_e": -0.14}]}], "rates": {"°C": [100, 200, 300, 400], "log10_rate_constant_cm3_per_molecule_and_s": {"ωB97M-V": [-26.2, -23.8, -22.3, -21.1], "PW6B95-D3(BJ)": [-25.6, -23.4, -21.9, -20.8], "PBE0-D3(BJ)": [-25.4, -23.2, -21.7, -20.6], "r²SCAN-D4": [-25.1, -22.9, -21.5, -20.5], "range": [1.1, 0.9, 0.8, 0.6]}, "ωB97M-V_log10_chance_per_collision": [-16.6, -14.3, -12.8, -11.6], "ωB97M-V_limited_at_300_°C_by": "a saddle", "ωB97M-V_tunnelling_factor_at_the_highest_saddle": [1.0, 1.0, 1.0, 1.0]}, "run_times": ["search over shapes, conformers and spins, with the learned potential OrbMol-v2, 4 runs (5 to 13 atoms): 14 to 24 s each on 4 vCPUs (AMD EPYC, Intel Xeon).", "ωB97X-D3(BJ) relaxations and vibrations, and single points in four functionals, in PySCF, 2 runs (5 to 8 atoms): 176 to 239 s each on 8 vCPUs (AMD EPYC).", "ωB97X-D3(BJ) relaxations and vibrations, and single points in four functionals, in PySCF, 2 runs (10 to 13 atoms): 248 to 341 s each on 4 vCPUs (Intel Xeon).", "search for a reaction's path, with the learned potential OrbMol-v2, 2 runs (18 atoms): 295 to 469 s each on 16 vCPUs (AMD EPYC, Intel Xeon).", "ωB97X-D3(BJ) saddle search and vibrations, and single points in four functionals, in PySCF (18 atoms): 1,878 s on 16 vCPUs (Intel Xeon).", "ωB97X-D3(BJ) relaxation of a complex, its vibrations, and single points in four functionals, in PySCF (18 atoms): 2,303 s on 16 vCPUs (AMD EPYC).", "CCSD(T) in a triple-zeta basis, and MP2 in that and a quadruple-zeta one, in PySCF, 4 runs (5 to 13 atoms): 247 to 588 s each on 8 vCPUs (AMD EPYC, Intel Xeon)."]}